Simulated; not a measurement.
{"series": "Wet etching by water, helped by acetic acid, with 3 further water molecules: SiF₃ bound to N", "what_changes": "the group that leaves", "about": "These values are gathered from the members' own records, and the series may have further members that aren't given here. A pair of members is compared in the methods that have both. The methods disagree on it if two put it in opposite orders, each by more than any stated margin, and it's otherwise too close to tell if one is within that margin. Signs are counted likewise. A percentage is null where the mean size is within the margin. Agreement between methods doesn't show that they're right.", "quantities": [{"quantity": "the free-energy barrier at 25 °C, in kJ/mol, as the largest rise from the separate reactants, their complex or an intermediate", "methods_and_checks": ["Each cluster is a free molecule, whose name gives the bond that breaks after a dash, or as atoms 1 and 2 of its SMILES, and one step's rate isn't a film's etch rate. The functionals' values are def2-TZVPD single points by PySCF 2.15.1, in SMD water unless another continuum is named, on B3LYP-D4's structures, which a learned potential proposed, and with B3LYP-D4's vibrations. Any CCSD(T) is Psi4 1.11's DLPNO, with MP2's correction to the basis limit and ωB97M-V's solvation. The separate reactants are the cluster alone, and the etchant with its waters, each at 1 mol/L but for water, which is pure. Every method's barrier is along the path whose top is the lowest found by ωB97M-V, though it may start from a minimum beside that path, and every method's highest free energy is on that same path, which needn't be the lowest by the other methods. These calculations missed their check against measurements. ωB97M-V's barriers are 13 kJ/mol (17%) off on average for molecules in water, and order 49 of 53 clearly different pairs rightly, but its differences are about as far off as the measured ones are large. Against films' etch rates it's 27 kJ/mol (30%) off for Si, Ge and their compounds, and 44 (54%) too low for metals' oxides. It orders only 24 of 35 clear pairs of films rightly, and wrongly makes nitride faster than silica in dilute HF, and Ge slower than Si in H₂O₂.", "Water's own path also runs in such a bath, so a barrier above water's doesn't mean that this etchant slows the step."], "members": [{"member": "SiF₃–NHSiH₃", "note": "Associative. Its record lists a doubt.", "ωB97M-V": 31.2, "PBE0-D3(BJ)": 32.7, "r²SCAN-D4": 29.7, "LC-ωPBE-D3(BJ)": 35.1, "ωB97M-V in C-PCM": 41.6}, {"member": "SiF₃–N(SiH₃)₂", "note": "Associative.", "ωB97M-V": 41.2, "PBE0-D3(BJ)": 46.7, "r²SCAN-D4": 40.3, "LC-ωPBE-D3(BJ)": 46.7, "ωB97M-V in C-PCM": 45.7}], "agreement": {"margin": 4.0, "all methods": {"on_each_member's_sign": {"agree": 2, "disagree": 0}, "on_each_pair's_order": {"agree": 1, "disagree": 0}}, "PBE0-D3(BJ) against ωB97M-V": {"on_each_member's_sign": {"agree": 2, "disagree": 0}, "on_each_pair's_order": {"agree": 1, "disagree": 0}, "mean_difference": 3.5, "mean_absolute_difference_as_percent_of_the_mean_size": 9.7, "mean_absolute_difference_in_changes_between_members_as_percent_of_their_mean_size": 40.0}, "r²SCAN-D4 against ωB97M-V": {"on_each_member's_sign": {"agree": 2, "disagree": 0}, "on_each_pair's_order": {"agree": 1, "disagree": 0}, "mean_difference": -1.2, "mean_absolute_difference_as_percent_of_the_mean_size": 3.3, "mean_absolute_difference_in_changes_between_members_as_percent_of_their_mean_size": 6.0}, "LC-ωPBE-D3(BJ) against ωB97M-V": {"on_each_member's_sign": {"agree": 2, "disagree": 0}, "on_each_pair's_order": {"agree": 1, "disagree": 0}, "mean_difference": 4.7, "mean_absolute_difference_as_percent_of_the_mean_size": 13.0, "mean_absolute_difference_in_changes_between_members_as_percent_of_their_mean_size": 16.0}, "ωB97M-V in C-PCM against ωB97M-V": {"on_each_member's_sign": {"agree": 2, "disagree": 0}, "on_each_pair's_order": {"agree": 1, "disagree": 0}, "mean_difference": 7.45, "mean_absolute_difference_as_percent_of_the_mean_size": 20.6, "mean_absolute_difference_in_changes_between_members_as_percent_of_their_mean_size": 59.0}}}, {"quantity": "the path's highest free energy above the separate reactants at 25 °C, in kJ/mol", "methods_and_checks": ["Each cluster is a free molecule, whose name gives the bond that breaks after a dash, or as atoms 1 and 2 of its SMILES, and one step's rate isn't a film's etch rate. The functionals' values are def2-TZVPD single points by PySCF 2.15.1, in SMD water unless another continuum is named, on B3LYP-D4's structures, which a learned potential proposed, and with B3LYP-D4's vibrations. Any CCSD(T) is Psi4 1.11's DLPNO, with MP2's correction to the basis limit and ωB97M-V's solvation. The separate reactants are the cluster alone, and the etchant with its waters, each at 1 mol/L but for water, which is pure. Every method's barrier is along the path whose top is the lowest found by ωB97M-V, though it may start from a minimum beside that path, and every method's highest free energy is on that same path, which needn't be the lowest by the other methods. These calculations missed their check against measurements. ωB97M-V's barriers are 13 kJ/mol (17%) off on average for molecules in water, and order 49 of 53 clearly different pairs rightly, but its differences are about as far off as the measured ones are large. Against films' etch rates it's 27 kJ/mol (30%) off for Si, Ge and their compounds, and 44 (54%) too low for metals' oxides. It orders only 24 of 35 clear pairs of films rightly, and wrongly makes nitride faster than silica in dilute HF, and Ge slower than Si in H₂O₂.", "Water's own path also runs in such a bath, so a barrier above water's doesn't mean that this etchant slows the step."], "members": [{"member": "SiF₃–NHSiH₃", "ωB97M-V": 31.2, "PBE0-D3(BJ)": 32.7, "r²SCAN-D4": 29.7, "LC-ωPBE-D3(BJ)": 35.1, "ωB97M-V in C-PCM": 41.6}, {"member": "SiF₃–N(SiH₃)₂", "ωB97M-V": 41.2, "PBE0-D3(BJ)": 46.7, "r²SCAN-D4": 40.3, "LC-ωPBE-D3(BJ)": 46.7, "ωB97M-V in C-PCM": 45.7}], "agreement": {"margin": 4.0, "all methods": {"on_each_member's_sign": {"agree": 2, "disagree": 0}, "on_each_pair's_order": {"agree": 1, "disagree": 0}}, "PBE0-D3(BJ) against ωB97M-V": {"on_each_member's_sign": {"agree": 2, "disagree": 0}, "on_each_pair's_order": {"agree": 1, "disagree": 0}, "mean_difference": 3.5, "mean_absolute_difference_as_percent_of_the_mean_size": 9.7, "mean_absolute_difference_in_changes_between_members_as_percent_of_their_mean_size": 40.0}, "r²SCAN-D4 against ωB97M-V": {"on_each_member's_sign": {"agree": 2, "disagree": 0}, "on_each_pair's_order": {"agree": 1, "disagree": 0}, "mean_difference": -1.2, "mean_absolute_difference_as_percent_of_the_mean_size": 3.3, "mean_absolute_difference_in_changes_between_members_as_percent_of_their_mean_size": 6.0}, "LC-ωPBE-D3(BJ) against ωB97M-V": {"on_each_member's_sign": {"agree": 2, "disagree": 0}, "on_each_pair's_order": {"agree": 1, "disagree": 0}, "mean_difference": 4.7, "mean_absolute_difference_as_percent_of_the_mean_size": 13.0, "mean_absolute_difference_in_changes_between_members_as_percent_of_their_mean_size": 16.0}, "ωB97M-V in C-PCM against ωB97M-V": {"on_each_member's_sign": {"agree": 2, "disagree": 0}, "on_each_pair's_order": {"agree": 1, "disagree": 0}, "mean_difference": 7.45, "mean_absolute_difference_as_percent_of_the_mean_size": 20.6, "mean_absolute_difference_in_changes_between_members_as_percent_of_their_mean_size": 59.0}}}]}